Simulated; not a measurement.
{"formula": "Na2Ba4Tc2O11", "space_group": "Amm2", "property": "effective masses", "method": {"name": "r²SCAN without spin–orbit coupling or phonons, as the bare bands' conductivity masses, averaged over each edge's carriers at 300 K", "program": "The DFT code and BoltzTraP2 26.3.1"}, "notes": ["A carrier's mass is the harmonic mean over directions.", "The distance to the next band is the least at one k-point, among the states within 0.1 eV of the edge.", "A density-of-states mass is that of one band with both spins which would hold as many carriers.", "The moments are held in their order, which a real crystal may have lost at 300 K. Another order, even of nearly the same energy, can halve or double a heavy mass.", "The remaining notes are on the crystal's structure and ground state.", "r²SCAN can choose the wrong magnetic order, or give one to a crystal that really has none."], "caution": "Some of these results are doubtful; see the notes after them.", "structure": {"cell": {"a": 8.566, "b": 8.13, "c": 8.374}, "sites": [["Na", "2a", 0, 0, 0], ["Na", "2b", 0.5, 0, 0.4747], ["Ba", "8f", 0.2228, 0.2478, 0.2541], ["Tc", "2a", 0, 0, 0.5047], ["Tc", "2b", 0.5, 0, 0.9983], ["O", "2a", 0, 0, 0.2694], ["O", "2a", 0, 0, 0.7326], ["O", "2b", 0.5, 0, 0.2077], ["O", "4c", 0.2311, 0, 0.5074], ["O", "4c", 0.2775, 0, 0.979], ["O", "4d", 0, 0.2277, 0.4979], ["O", "4e", 0.5, 0.1994, 0.8948]], "relaxed_in": "r²SCAN", "starting_structure": "a guess, made by putting other elements into another crystal's structure, and relaxing or resizing it with learned potentials"}, "values": {"electron_mass_mₑ": 3.3, "electron_masses_by_direction_mₑ": {"along c": 2.9, "along b": 3.2, "along a": 3.9}, "electron_density_of_states_mass_mₑ": 2.2, "effective_density_of_conduction_states_at_300_K_per_cm3": 8.4e+19, "conduction_bottom_at": "Γ", "distance_to_the_next_conduction_band_of_its_spin_eV": 0.05, "distance_to_the_conduction_bottom_of_the_other_spin_eV": 0.36, "hole_mass_mₑ": 4.8, "hole_masses_by_direction_mₑ": {"along c": 2.9, "along b": 4.0, "along a": 29}, "hole_density_of_states_mass_mₑ": 3.6, "effective_density_of_valence_states_at_300_K_per_cm3": 1.7e+20, "valence_top_at": "Γ", "distance_to_the_next_valence_band_of_its_spin_eV": 0.05, "distance_to_the_valence_top_of_the_other_spin_eV": 1.68}, "ground_state": {"method": "r²SCAN", "program": "dft", "energy_above_hull_meV_per_atom": 0, "magnetic_order": "ferromagnetic", "kind_of_order_is_decided_in_this_method": false}, "notes_on_the_results": {"notes": ["The gap of these bands, 0.16 eV, is well under HSE06's, 1.47, but HSE06 can overstate the gaps of such compounds, so either may be the nearer.", "The real crystal may be a metal, without these band edges.", "The remaining notes are on the crystal's structure and ground state.", "The magnetic order is undecided, since the lowest states are too close to rank with confidence.", "The gap depends on the order: in r²SCAN and on the same k-points, another state, with opposed spins and no net moment, has a gap that is 0.26 eV wider.", "Without a U, the gap in r²SCAN of a compound with moments on an open d shell can be several times too narrow."], "on_the_method": {"known_error": "We have no test on magnets or on bands as narrow as its electrons' and holes', whose masses depend strongly on the functional, and whose real carriers often hop as small polarons."}}, "run_times": {"this_property": ["r²SCAN single point with band energies, 5 runs (19 atoms, 192 k-points, spin-polarised): from 40 s (bands at 42 k-points) to 2.7 min (bands at 230 k-points) on 16 vCPUs (Intel Xeon), summing to 8.1 min.", "BoltzTraP2, band interpolation and Boltzmann transport (19 atoms, 7 bands, 340 irreducible k-points): 5 s on 4 vCPUs (Intel Xeon).", "Together these used 2.2 vCPU-hours."]}}